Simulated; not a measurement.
{"formula": "Mg2Pt3Cu", "space_group": "Cmmm", "property": "plasma frequency and Fermi velocity", "method": {"name": "r²SCAN", "program": "The DFT code and BoltzTraP2 26.3.1", "known_error": "In our tests on 28 metals, its plasma frequencies missed the measured ones by 13% in the median and were mostly too high, most of all in the magnets Fe and FeSn, at 1.7 and 2.6 times the measured."}, "notes": ["BoltzTraP2 interpolated the bands from 375 irreducible k-points. The sums over the Fermi surface are at 300 K, without spin–orbit coupling. The plasma frequency is Drude's, unscreened. All electrons are taken to have one mean free path λ, which isn't calculated. Correlations that make electrons heavier are left out."], "values": {"plasma_frequency_eV": 6.33, "rms_fermi_velocity_1e5_m_per_s": 8.91, "resistivity_times_mean_free_path_1e-16_ohm_m2": 11.4, "lowest_plasma_frequency_eV": 6.0, "highest_plasma_frequency_eV": 6.77, "resistivity_times_mean_free_path_along_best_axis_1e-16_ohm_m2": 9.92, "resistivity_times_mean_free_path_along_worst_axis_1e-16_ohm_m2": 13.0}, "structure": {"cell": {"a": 4.012, "b": 12.144, "c": 3.62}, "sites": [["Mg", "4i", 0, 0.3384, 0], ["Pt", "2c", 0.5, 0, 0.5], ["Pt", "4j", 0, 0.1645, 0.5], ["Cu", "2a", 0, 0, 0]], "relaxed_in": "r²SCAN", "starting_structure": "a guess, made by putting other elements into another crystal's structure, and relaxing or resizing it with learned potentials"}, "ground_state": {"method": "r²SCAN", "program": "dft", "energy_above_hull_meV_per_atom": 0, "magnetic_order": "none"}, "notes_on_the_results": {"notes": ["The plasma frequency is 6.77 eV along a, 6.20 along b and 6.00 along c, with a root mean square of 6.33. On their own k-mesh, these sums have 0.28 states per eV and atom at the Fermi level.", "The resistivity times λ is 9.92 × 10⁻¹⁶ Ω m² along a, 11.6 along b and 13.0 along c, with a harmonic mean of 11.4."]}, "run_times": {"this_property": ["r²SCAN single point with band energies, 2 runs (6 atoms, 480 k-points): 15 s (bands at 156 k-points) and 26 s (bands at 320 k-points) on 4 vCPUs (AMD EPYC).", "r²SCAN single point with band energies (6 atoms, 480 k-points, bands at 375 k-points): 9 s on 16 vCPUs (AMD EPYC).", "BoltzTraP2, band interpolation and Boltzmann transport, 2 runs (6 atoms, 5 bands): 11 s (156 irreducible k-points) and 15 s (375 irreducible k-points) on 4 vCPUs (AMD EPYC).", "Together these used 6.9 vCPU-minutes."]}}